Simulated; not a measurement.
{"material": "P6₃/mmc LiO(0001) on P2/c InNbO₄(010)", "family": "junctions of semiconductors and insulators", "design": {"substrate": "InNbO4", "film": "LiO", "fit": 1}, "method": "One abrupt interface between two stoichiometric slabs in vacuum, at 0 K, with the film strained to the substrate. Indices are on the axes of each space group's standard setting. Each crystal was relaxed beforehand in r²SCAN+rVV10 in VASP. The learned potential PET-MAD ranked its faces and endings, and with D3 chose the arrangement, and but for magnetic metals and some other magnets set the film's thinning and inner displacements and each slab's far face, which DFT holds as they are. r²SCAN+rVV10 in our DFT code (PAW, 480 eV, dipole correction) relaxed up to 6 Å on each side of the interface, and the same atoms of each slab alone, for up to three pairs of endings. The values are those of the pair with the highest work of separation less the cost of its two cuts, which is the potential's less what the bare slabs gain in DFT. Band edges are those of the unstrained bulk crystals in HSE06, plus any spin–orbit shift from r²SCAN in VASP, lined up by the atoms' potentials in each slab's middle, and followed to the interface along any field there.", "check_against_measurements": {"summary": "The valence offsets were compared with published measurements on 103 pairs, whatever face was measured, and the conduction offsets on 40, many of them derived from measured gaps. They were 0.91 and 0.93 eV off (root mean square). Half of the valence offsets were within 0.38 eV, but 19 missed by over 1 eV, and the worst by 3.9 eV. Sorted afterwards, those with a face that is said to be made neutral by a partly filled plane, or with a warning of a field, did no better than predicting no change, and those with a gap of over 6 eV were about 1.2 eV off. The work and the dipole are unchecked. About a fifth of the library was added after this comparison: most of its magnets, ordered alloys and semimetals, every crystal of over 24 atoms, and those with Pr, Nd or a noble gas.", "properties": {"valence offset": {"bar": "missed, with a mean error in a change of 0.92 eV, against a bar of 0.35 and 1.76 for predicting no change", "least_change_taken_as_resolved": "0.95 eV"}, "conduction offset": {"bar": "missed, with a mean error in a change of 0.70 eV, against a bar of 0.35 and 1.42 for predicting no change", "least_change_taken_as_resolved": "0.95 eV"}}}, "warnings": ["Nothing tests how far the two crystals would react in time, or whether this interface could be grown. Other faces, endings or oxygen contents can give very different values."], "caution": "Some of these results are doubtful; see the notes after them.", "substrate": {"formula": "InNbO4", "space_group": "P2/c", "lattice_lengths_A": [4.849, 5.783, 5.146], "face": "(010)", "cells_in_the_ending": 1, "outer_planes_before_relaxing": "O₂, In at 0.4 Å, Nb at 1.2 Å, O₂ at 1.6 Å", "on_the_relaxed_bare_face": "each element's outermost atom lies at a depth of 0.0 Å for O, 0.6 Å for In and 1.1 Å for Nb", "hse06_gap_eV": 4.87, "r2scan_rvv10_gap_without_spin_orbit_coupling_eV": 3.82, "spin_orbit_coupling_included": true, "bare_ionisation_energy_eV": 8.0, "bare_electron_affinity_eV": 3.13}, "film": {"formula": "LiO", "space_group": "P6_3/mmc", "lattice_lengths_A": [3.1, 3.1, 7.562], "face": "(0001)", "cells_in_the_ending": 2, "outer_planes_before_relaxing": "Li, O₂ at 1.1 Å, Li₂ at 1.9 Å, O₂ at 2.7 Å", "on_the_relaxed_bare_face": "each element's outermost atom lies at a depth of 0.0 Å for Li and 0.6 Å for O", "note": "The lattice lengths are the unstrained crystal's, and the bare levels the strained film's.", "hse06_gap_eV": 4.36, "r2scan_rvv10_gap_without_spin_orbit_coupling_eV": 2.72, "spin_orbit_coupling_included": false, "bare_ionisation_energy_eV": 4.06, "bare_electron_affinity_eV": -0.3}, "fit": "6 cells of LiO(0001) on 2 of InNbO₄(010), with [01-10] along [001], in 49.9 Å² and 216 atoms; the film is strained by +4.4% and −4.3% in the plane and +0.3% along its normal", "values": {"valence_offset_eV": 2.3, "conduction_offset_eV": 1.8, "work_of_separation_J_per_m2": 0.97, "shortest_distance_across_A": 1.85, "interface_dipole_eV": -1.64, "alignment": "staggered (type II), with the lower conduction edge in InNbO₄ and the higher valence edge in LiO"}, "standard_errors": {}, "definitions": {"valence_offset_eV": "The film's valence edge less the substrate's.", "conduction_offset_eV": "The film's conduction edge less the substrate's.", "work_of_separation_J_per_m2": "The energy to part the interface into two relaxed slabs, with the film still strained.", "shortest_distance_across_A": "The shortest distance between an atom of the substrate and one of the film.", "interface_dipole_eV": "How far joining raises the film's levels against the substrate's, from where a common vacuum level puts them."}, "search": ["the learned potential PET-MAD, with D3's dispersion, relaxed 32 placings, and has a work of separation of 1.07 J/m² for this one", "InNbO₄ ends, before relaxing and in one cell of its face, in O₂, In at 0.4 Å, Nb at 1.2 Å, O₂ at 1.6 Å", "LiO(0001) is made neutral by a partly filled outer plane, and ends, before relaxing and in 2 cells of its face, in Li, O₂ at 1.1 Å, Li₂ at 1.9 Å, O₂ at 2.7 Å"], "other_endings": [], "bonding": "shortest distance across 1.85 Å (Li–O, the film's atom first); contacts within 1.17 times their covalent radii and 0.7 Å of both atoms' shortest: Li–O 8.0 per nm² at 1.85–2.08 Å, O–In 2.0 per nm² at 2.24 Å", "structure": {"cell_A": [[0.092, 5.145, 0.0], [-9.698, 0.0, 0.0], [0.0, 0.0, 56.0]], "symbols": "O O In Nb O O O O Nb In O O O O In Nb O O O O Nb In O O O O In Nb O O O O Nb In O O O O In Nb O O O O Nb In O O O O In Nb O O O O Nb In O O O O In Nb O O O O Nb In O O O O In Nb O O O O Nb In O O O O In Nb O O O O Nb In O O Li O O Li Li O O Li Li O O Li Li O O Li Li O O Li Li O O Li Li O O Li Li O O Li Li O O Li Li O O Li Li O O Li Li O O Li Li O O Li Li O O Li Li O O Li Li O O Li Li O O Li Li O O Li Li O O Li Li O O Li Li O O Li Li O O Li Li O O Li Li O O Li Li O O Li Li O O Li Li O O Li Li O O Li Li O O Li Li O O Li", "substrate_atoms": 96, "positions_from_the_learned_potential_A": [[-3.55, 2.28, 7.32], [-1.26, 0.3, 7.32], [0.06, 3.87, 7.9], [-2.41, 1.29, 8.41], [-3.4, 4.9, 8.98], [-1.32, 2.83, 8.98], [-1.36, 0.29, 10.12], [-3.44, 2.29, 10.12], [-2.35, 3.86, 10.61], [-9.68, 1.29, 11.36], [-1.11, 3.07, 11.76], [-3.6, 4.65, 11.76], [-3.64, 2.07, 13.1], [-1.16, 0.51, 13.1], [0.07, 3.86, 13.47], [-2.4, 1.29, 14.28], [-3.38, 4.83, 14.72], [-1.33, 2.89, 14.72], [-1.37, 0.31, 15.9], [-3.43, 2.26, 15.9], [-2.36, 3.86, 16.34], [0.02, 1.29, 17.15], [-1.11, 3.08, 17.52], [-3.6, 4.64, 17.52], [-3.64, 2.07, 18.88], [-1.16, 0.51, 18.88], [0.07, 3.86, 19.26], [-2.4, 1.29, 20.06], [-3.38, 4.83, 20.51], [-1.33, 2.89, 20.51], [-1.37, 0.31, 21.68], [-3.43, 2.26, 21.68], [-2.36, 3.86, 22.13], [0.02, 1.29, 22.93], [-1.11, 3.08, 23.31], [-3.6, 4.64, 23.31], [-3.65, 2.06, 24.68], [-1.15, 0.5, 24.68], [-9.62, 3.86, 25.01], [-2.4, 1.28, 25.83], [-3.37, 4.8, 26.25], [-1.33, 2.88, 26.26], [-1.38, 0.31, 27.49], [-3.47, 2.23, 27.48], [-2.39, 3.85, 27.85], [0.0, 1.3, 28.67], [-1.23, 2.95, 29.04], [-3.54, 4.71, 29.06], [-8.4, 2.28, 7.32], [-6.11, 0.3, 7.32], [-4.78, 3.87, 7.9], [-7.26, 1.29, 8.41], [-8.25, 4.9, 8.98], [-6.17, 2.83, 8.98], [-6.21, 0.29, 10.12], [-8.29, 2.29, 10.12], [-7.2, 3.86, 10.61], [-4.83, 1.29, 11.36], [-5.96, 3.07, 11.76], [-8.45, 4.65, 11.76], [-8.49, 2.07, 13.1], [-6.01, 0.51, 13.1], [-4.78, 3.86, 13.47], [-7.25, 1.29, 14.28], [-8.23, 4.83, 14.72], [-6.18, 2.89, 14.72], [-6.22, 0.31, 15.9], [-8.28, 2.26, 15.9], [-7.2, 3.86, 16.34], [-4.83, 1.29, 17.15], [-5.96, 3.08, 17.52], [-8.45, 4.64, 17.52], [-8.49, 2.07, 18.88], [-6.01, 0.51, 18.88], [-4.78, 3.86, 19.26], [-7.25, 1.29, 20.06], [-8.23, 4.83, 20.51], [-6.18, 2.89, 20.51], [-6.22, 0.31, 21.68], [-8.28, 2.26, 21.68], [-7.2, 3.86, 22.13], [-4.83, 1.29, 22.93], [-5.96, 3.08, 23.31], [-8.45, 4.64, 23.31], [-8.5, 2.06, 24.69], [-6.0, 0.52, 24.69], [-4.78, 3.86, 24.99], [-7.24, 1.3, 25.85], [-8.21, 4.84, 26.27], [-6.19, 2.93, 26.26], [-6.19, 0.35, 27.53], [-8.27, 2.27, 27.53], [-7.17, 3.88, 27.88], [-4.81, 1.29, 28.78], [-5.95, 3.04, 29.04], [-8.4, 4.76, 29.02], [-6.57, 1.5, 48.68], [-0.09, 3.15, 47.94], [-8.19, 0.68, 48.1], [-8.17, 2.52, 47.24], [-6.5, 4.87, 47.34], [-0.08, 3.22, 46.41], [-8.2, 0.69, 46.57], [-6.56, 1.54, 45.39], [-8.13, 4.13, 45.37], [-8.14, 2.43, 44.27], [-6.48, 5.0, 44.27], [-0.05, 3.25, 43.5], [-8.18, 0.68, 43.5], [-8.14, 2.43, 42.73], [-6.48, 5.0, 42.73], [-6.55, 1.54, 41.6], [-8.12, 4.12, 41.6], [-0.07, 3.23, 40.47], [-8.2, 0.66, 40.47], [-8.16, 2.41, 39.7], [-6.5, 4.98, 39.7], [-0.07, 3.23, 38.93], [-8.2, 0.66, 38.93], [-6.55, 1.54, 37.81], [-8.12, 4.12, 37.81], [-8.14, 2.43, 36.68], [-6.48, 5.0, 36.68], [-0.05, 3.25, 35.91], [-8.18, 0.68, 35.91], [-8.14, 2.44, 35.17], [-6.47, 5.02, 35.16], [-6.63, 1.57, 34.03], [-8.13, 4.1, 34.01], [-0.05, 3.24, 32.98], [-8.22, 0.66, 33.04], [-8.14, 2.31, 32.12], [-6.5, 5.07, 32.07], [-0.05, 3.2, 31.46], [-8.24, 0.58, 31.53], [-8.16, 4.07, 30.72], [-0.11, 1.5, 48.68], [-3.32, 3.15, 47.94], [-1.73, 0.68, 48.1], [-1.71, 2.52, 47.24], [-0.04, 4.87, 47.34], [-3.31, 3.22, 46.41], [-1.74, 0.69, 46.57], [-0.1, 1.54, 45.39], [-1.66, 4.13, 45.37], [-1.68, 2.43, 44.27], [-0.01, 5.0, 44.27], [-3.29, 3.25, 43.5], [-1.72, 0.68, 43.5], [-1.68, 2.43, 42.73], [-0.01, 5.0, 42.73], [-0.09, 1.54, 41.6], [-1.66, 4.12, 41.6], [-3.3, 3.23, 40.47], [-1.73, 0.66, 40.47], [-1.69, 2.41, 39.7], [-0.03, 4.98, 39.7], [-3.3, 3.23, 38.93], [-1.73, 0.66, 38.93], [-0.09, 1.54, 37.81], [-1.66, 4.12, 37.81], [-1.68, 2.43, 36.68], [-0.01, 5.0, 36.68], [-3.29, 3.25, 35.91], [-1.72, 0.68, 35.91], [-1.67, 2.43, 35.16], [-0.01, 5.01, 35.17], [-0.08, 1.55, 34.03], [-1.7, 4.08, 33.96], [-3.32, 3.24, 32.93], [-1.74, 0.61, 32.91], [-1.69, 2.25, 32.02], [-0.04, 5.02, 32.18], [-3.3, 3.19, 31.42], [-1.73, 0.52, 31.39], [-1.65, 3.94, 30.63], [-3.34, 1.5, 48.68], [-6.56, 3.15, 47.94], [-4.96, 0.68, 48.1], [-4.94, 2.52, 47.24], [-3.27, 4.87, 47.34], [-6.55, 3.22, 46.41], [-4.97, 0.69, 46.57], [-3.33, 1.54, 45.39], [-4.9, 4.13, 45.37], [-4.91, 2.43, 44.27], [-3.25, 5.0, 44.27], [-6.52, 3.25, 43.5], [-4.95, 0.68, 43.5], [-4.91, 2.43, 42.73], [-3.25, 5.0, 42.73], [-3.32, 1.54, 41.6], [-4.89, 4.12, 41.6], [-6.53, 3.23, 40.47], [-4.96, 0.66, 40.47], [-4.93, 2.41, 39.7], [-3.26, 4.98, 39.7], [-6.53, 3.23, 38.93], [-4.96, 0.66, 38.93], [-3.32, 1.54, 37.81], [-4.89, 4.12, 37.81], [-4.91, 2.43, 36.68], [-3.25, 5.0, 36.68], [-6.52, 3.25, 35.91], [-4.95, 0.68, 35.91], [-4.9, 2.44, 35.16], [-3.25, 5.01, 35.16], [-3.29, 1.55, 33.99], [-4.92, 4.1, 33.95], [-6.55, 3.3, 33.02], [-4.99, 0.68, 32.71], [-4.96, 2.38, 32.07], [-3.29, 5.05, 31.99], [-6.55, 3.25, 31.51], [-4.99, 0.54, 31.18], [-4.87, 3.94, 30.43]], "relaxed_positions_A": [[-3.55, 2.28, 7.32], [-1.26, 0.3, 7.32], [0.06, 3.87, 7.9], [-2.41, 1.29, 8.41], [-3.4, 4.9, 8.98], [-1.32, 2.83, 8.98], [-1.36, 0.29, 10.12], [-3.44, 2.29, 10.12], [-2.35, 3.86, 10.61], [-9.68, 1.29, 11.36], [-1.11, 3.07, 11.76], [-3.6, 4.65, 11.76], [-3.64, 2.07, 13.1], [-1.16, 0.51, 13.1], [0.07, 3.86, 13.47], [-2.4, 1.29, 14.28], [-3.38, 4.83, 14.72], [-1.33, 2.89, 14.72], [-1.37, 0.31, 15.9], [-3.43, 2.26, 15.9], [-2.36, 3.86, 16.34], [0.02, 1.29, 17.15], [-1.11, 3.08, 17.52], [-3.6, 4.64, 17.52], [-3.64, 2.07, 18.88], [-1.16, 0.51, 18.88], [0.07, 3.86, 19.26], [-2.4, 1.29, 20.06], [-3.38, 4.83, 20.51], [-1.33, 2.89, 20.51], [-1.37, 0.31, 21.68], [-3.43, 2.26, 21.68], [-2.36, 3.86, 22.13], [0.02, 1.29, 22.93], [-1.11, 3.08, 23.31], [-3.6, 4.64, 23.31], [-3.65, 2.05, 24.67], [-1.15, 0.49, 24.66], [-9.62, 3.86, 25.04], [-2.41, 1.25, 25.85], [-3.36, 4.77, 26.24], [-1.33, 2.85, 26.25], [-1.36, 0.28, 27.48], [-3.46, 2.19, 27.5], [-2.38, 3.81, 27.85], [0.01, 1.29, 28.71], [-1.2, 2.95, 29.04], [-3.54, 4.65, 29.03], [-8.4, 2.28, 7.32], [-6.11, 0.3, 7.32], [-4.78, 3.87, 7.9], [-7.26, 1.29, 8.41], [-8.25, 4.9, 8.98], [-6.17, 2.83, 8.98], [-6.21, 0.29, 10.12], [-8.29, 2.29, 10.12], [-7.2, 3.86, 10.61], [-4.83, 1.29, 11.36], [-5.96, 3.07, 11.76], [-8.45, 4.65, 11.76], [-8.49, 2.07, 13.1], [-6.01, 0.51, 13.1], [-4.78, 3.86, 13.47], [-7.25, 1.29, 14.28], [-8.23, 4.83, 14.72], [-6.18, 2.89, 14.72], [-6.22, 0.31, 15.9], [-8.28, 2.26, 15.9], [-7.2, 3.86, 16.34], [-4.83, 1.29, 17.15], [-5.96, 3.08, 17.52], [-8.45, 4.64, 17.52], [-8.49, 2.07, 18.88], [-6.01, 0.51, 18.88], [-4.78, 3.86, 19.26], [-7.25, 1.29, 20.06], [-8.23, 4.83, 20.51], [-6.18, 2.89, 20.51], [-6.22, 0.31, 21.68], [-8.28, 2.26, 21.68], [-7.2, 3.86, 22.13], [-4.83, 1.29, 22.93], [-5.96, 3.08, 23.31], [-8.45, 4.64, 23.31], [-8.49, 2.06, 24.68], [-6.0, 0.52, 24.68], [-4.78, 3.85, 25.01], [-7.24, 1.3, 25.86], [-8.21, 4.84, 26.27], [-6.2, 2.93, 26.25], [-6.17, 0.35, 27.52], [-8.28, 2.27, 27.51], [-7.16, 3.88, 27.89], [-4.81, 1.27, 28.88], [-5.95, 3.04, 29.03], [-8.39, 4.76, 29.01], [-6.58, 1.52, 48.71], [-0.1, 3.18, 47.97], [-8.2, 0.7, 48.13], [-8.18, 2.54, 47.27], [-6.51, 4.9, 47.37], [-0.09, 3.24, 46.44], [-8.21, 0.72, 46.6], [-6.57, 1.56, 45.42], [-8.14, 4.15, 45.4], [-8.15, 2.46, 44.3], [-6.49, 5.03, 44.3], [-0.06, 3.27, 43.53], [-8.19, 0.7, 43.53], [-8.15, 2.46, 42.76], [-6.49, 5.03, 42.76], [-6.56, 1.57, 41.63], [-8.13, 4.14, 41.63], [-0.08, 3.25, 40.5], [-8.21, 0.68, 40.5], [-8.17, 2.43, 39.73], [-6.51, 5.01, 39.73], [-0.08, 3.25, 38.96], [-8.21, 0.68, 38.96], [-6.56, 1.57, 37.84], [-8.13, 4.14, 37.84], [-8.15, 2.46, 36.71], [-6.49, 5.03, 36.71], [-0.06, 3.27, 35.94], [-8.19, 0.7, 35.94], [-8.16, 2.46, 35.19], [-6.48, 5.04, 35.18], [-6.68, 1.61, 34.08], [-8.14, 4.14, 34.04], [-0.06, 3.26, 32.96], [-8.23, 0.69, 33.0], [-8.16, 2.33, 32.13], [-6.55, 5.08, 32.07], [-0.08, 3.23, 31.45], [-8.27, 0.61, 31.48], [-8.19, 4.07, 30.72], [-0.12, 1.52, 48.71], [-3.33, 3.18, 47.97], [-1.74, 0.7, 48.13], [-1.72, 2.54, 47.27], [-0.05, 4.9, 47.37], [-3.32, 3.24, 46.44], [-1.75, 0.72, 46.6], [-0.11, 1.56, 45.42], [-1.67, 4.15, 45.4], [-1.69, 2.46, 44.3], [-0.02, 5.03, 44.3], [-3.3, 3.27, 43.53], [-1.73, 0.7, 43.53], [-1.69, 2.46, 42.76], [-0.02, 5.03, 42.76], [-0.1, 1.57, 41.63], [-1.67, 4.14, 41.63], [-3.31, 3.25, 40.5], [-1.74, 0.68, 40.5], [-1.7, 2.43, 39.73], [-0.04, 5.01, 39.73], [-3.31, 3.25, 38.96], [-1.74, 0.68, 38.96], [-0.1, 1.57, 37.84], [-1.67, 4.14, 37.84], [-1.69, 2.46, 36.71], [-0.02, 5.03, 36.71], [-3.3, 3.27, 35.94], [-1.73, 0.7, 35.94], [-1.68, 2.46, 35.18], [-0.02, 5.04, 35.19], [-0.07, 1.58, 34.07], [-1.68, 4.11, 34.0], [-3.34, 3.28, 32.94], [-1.76, 0.63, 32.87], [-1.7, 2.28, 32.04], [-0.07, 5.05, 32.18], [-3.32, 3.21, 31.43], [-1.76, 0.56, 31.34], [-1.67, 3.96, 30.63], [-3.35, 1.52, 48.71], [-6.57, 3.18, 47.97], [-4.97, 0.7, 48.13], [-4.95, 2.54, 47.27], [-3.28, 4.9, 47.37], [-6.56, 3.24, 46.44], [-4.98, 0.72, 46.6], [-3.34, 1.56, 45.42], [-4.91, 4.15, 45.4], [-4.92, 2.46, 44.3], [-3.26, 5.03, 44.3], [-6.53, 3.27, 43.53], [-4.96, 0.7, 43.53], [-4.92, 2.46, 42.76], [-3.26, 5.03, 42.76], [-3.33, 1.57, 41.63], [-4.9, 4.14, 41.63], [-6.54, 3.25, 40.5], [-4.97, 0.68, 40.5], [-4.93, 2.43, 39.73], [-3.27, 5.01, 39.73], [-6.54, 3.25, 38.96], [-4.97, 0.68, 38.96], [-3.33, 1.57, 37.84], [-4.9, 4.14, 37.84], [-4.92, 2.46, 36.71], [-3.26, 5.03, 36.71], [-6.53, 3.27, 35.94], [-4.96, 0.7, 35.94], [-4.91, 2.46, 35.18], [-3.26, 5.04, 35.17], [-3.22, 1.6, 34.06], [-4.92, 4.13, 34.05], [-6.55, 3.32, 33.02], [-5.02, 0.73, 32.49], [-4.97, 2.5, 32.19], [-3.31, 5.07, 31.99], [-6.56, 3.26, 31.5], [-5.03, 0.52, 30.99], [-4.89, 3.89, 30.42]], "largest_force_eV_per_A": 0.079}, "notes_on_the_results": {"warnings": ["LiO's bare levels, and so the dipole, are those of its partly filled plane, and may be far from a real surface's. So may the line-up, where the crystals hardly bond."]}, "run_times": ["structure search with the learned potential PET-MAD and D3 (216 atoms): 575 s on 16 vCPUs (Intel Xeon).", "r²SCAN+rVV10 potentials and edges of a bulk crystal in our DFT code, 2 runs (8 to 12 atoms): 4 to 7 s each on 16 vCPUs (AMD EPYC).", "HSE06 band edges of a bulk crystal in our DFT code, 2 runs (8 to 12 atoms): 3 to 10 s each on 16 vCPUs (AMD EPYC).", "r²SCAN+rVV10 relaxation of a slab in our DFT code, 3 runs (96 to 216 atoms): 102 to 693 s each on 16 vCPUs (Intel Xeon).", "r²SCAN+rVV10 single point of a slab in our DFT code, 3 runs (96 to 216 atoms): 55 to 267 s each on 16 vCPUs (Intel Xeon)."]}